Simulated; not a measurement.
{"series": "Thermal ALD on Ru(0001) from Ru(Me-amd)2(CO)2", "what_changes": "the co-reactant", "about": "These values are gathered from the members' own records, and the series may have further members that aren't given here. A pair of members is compared in the methods that have both. The methods disagree on it if two put it in opposite orders, each by more than any stated margin, and it's otherwise too close to tell if one is within that margin. Signs are counted likewise. A percentage is null where the mean size is within the margin. Agreement between methods doesn't show that they're right.", "quantities": [{"quantity": "the lowest temperature at which the film grows, limited or not, in K", "methods_and_checks": ["Our own mean-field simulations of thermal ALD on one face of the film, every 25 °C from 50 to 650 °C, with rate constants from plane-wave DFT: rev-vdW-DF2's structures and vibrations, and each functional's single points. Doses are 10 Pa of the precursor for 2 s and 100 Pa of each co-reactant for 10 s. optB88-vdW is close kin to rev-vdW-DF2, and RPBE has no dispersion, which can give a molecule a false barrier to landing. The model has only the film's own surface and buries free carbon only where a quantity says so, so it can miss the decomposition that ends a real window. It assumes that by-products never return, so that an uphill cycle can run, that a dose of Si or B limits itself, and that just one layer of a compound film can react in a cycle, and mixes freely. It also assumes that H and a co-reactant's own species don't crowd the precursor's, though in DFT's layers they do. Many windows rest on that, so a note gives rev-vdW-DF2's value with shared crowding where it differs. Each cycle has its own list of steps, whose choice can change a carbon-bearing precursor's growth hundreds of times, and decide whether there is any. A full layer can jam, since a step's products need their whole size in it, which can give a false lack of growth. Growth can be very sensitive to those sizes: making one residue 7% smaller cut one cycle's a hundredfold, and giving fragments that differ only in H their own sizes, in place of one, moved some onsets by over 200 K, in several functionals alike. Growth counts as the film's where it's near its composition, the precursor doesn't go on depositing with its residues, and no one foreign solid stays favoured, with over one atom a nm² of its foreign elements on the face, through all the doses (in unlimited growth, the precursor's) of the last cycle, or of most of the last ones where they swing. One usually is after some dose, so a real film may be impure. Growth doesn't count as self-limited where a longer dose of the precursor, or of a co-reactant with Al or Zn, was found to raise the deposit steeply, to several layers. All four functionals put every checked deposition from a halide, a carbonyl or RuO4 too far uphill, by about half of its enthalpy's mean size, so a lack of growth, or etching, may be false even where they agree. This model missed our pass mark against published processes (70% of each outcome right, and temperatures within 50 K, better than guessing their median and 75% in order). So did an earlier version, whose cases guided its changes. It ran at its own doses, on flat faces, and is fitted to no case, but wasn't built blind to any. Growth counted, self-limited or not, at any temperature that the paper tried, unless one foreign solid stayed favoured. The figures are rev-vdW-DF2's. Its new cases are too few for a pass. Of 6 processes that grew the metal, it grew it in 3, but all of those are just old cases with one more dose. In 6 that grew an oxide or a nitride, it grew no metal, but nothing else either. For 7 precursors, its temperatures of decomposition were a mean 219 K from the published ones (42% of the absolute temperature; +162 K with its sign), or 120 K (23%; +40 K) if their carbon can become graphite, against 85 K for guessing their median. Many of the published ones are only upper bounds, and one is disputed. On the old cases, which are no test of the changes, it grew the metal in 19 of the 24 that did (RPBE in 4, and rev-vdW-DF2 in 2 if every adsorbate crowds every other), and wrongly in 3 of the 11 that didn't. It was off by 78 K (16%; +58 K) in 18 lowest reported temperatures of growth, against 47 K for guessing, and by 267 K (50%; +255 K) in 8 of decomposition, or 126 K (24%; +37 K) with graphite, against 86 K. Temperatures outside 50 to 650 °C count as those ends, and without graphite 9 of the 15 precursors didn't decompose below 650 °C. Most of the processes that grew the metal burn the ligands of Ru, Rh or Ir, and none confirms the model's growth from a chloride, or of a silicide or an aluminide. The model also missed our pass mark on published processes for Co, Cu, Ni, Pt, W and four nitrides, with no silicide or aluminide among them. They were listed beforehand, but the model was then changed after runs on closely related cycles, and a few weren't calculated. In rev-vdW-DF2 it grew the metal in 13 of 15 that did (7 if every adsorbate crowds every other, and 4 in RPBE), though two of those were only a Cu precursor's own decomposition. The count stayed at 13 until more of nitrogen's steps were added, which made it 14, but that came after these results had been seen, so the gain is no test. It grew the metal in just 2 of 12 more that had been set aside as poorer tests. It grew a conducting nitride in 2 of 10 that did, and only from 450 °C. Of 28 that gave an oxide, another nitride or nothing, it wrongly grew the conductor in 11 (4 with that crowding), and nothing in 14. With O₂ or O₃ as the only co-reactant, all 12 processes of Co, Cu, Ni and W really gave oxides, but it gave the metal in 7. It was off by a mean 122 K (23% of the absolute temperature; +89 K with its sign) in 11 lowest reported temperatures of growth, most of all on the nitrides, against 79 K for guessing their median. In 11 temperatures of decomposition, many only bounds and none on Cu or Ni, it was off by 264 K (51%; +264 K), or 135 K (26%; +84 K) with graphite, against 66 K. Those figures count as 650 °C the 2 that didn't grow below that, and the 7 that didn't decompose (1 with graphite)."], "members": [{"member": "(CH3)2NNH2", "note": "None up to 923 K in rev-vdW-DF2, r²SCAN+rVV10, optB88-vdW and RPBE. With shared crowding, 673 K. The cycles already deposit from 573 K in rev-vdW-DF2 (solid C), 623 K in r²SCAN+rVV10 (solid C) and 523 K in optB88-vdW (solid C), and only the favouring of that solid keeps this from counting. How much of it would form wasn't calculated. As the precursor lands, a ligand already lets go of much of its hold on the metal, so its binding includes that, and its first barriers aren't those of the whole molecule. Whether a search finds such a form is partly chance, and can make similar precursors' binding differ by over 2 eV. The precursor's carbon has no sink in the model's main runs, so any that stays shuts the face, and limits the growth by assumption. A lack of deposition by the precursor alone, or a window's upper end, is therefore no sign that it's stable. In the other limit, if its carbon can also become graphite with no barrier, which may be too easy, the precursor alone first goes on depositing at 175 °C in rev-vdW-DF2. Only bare C atoms and chains become graphite, so any other fragments can jam the face, and delay that by over 100 K."}, {"member": "(CH3)3CNH2", "note": "None up to 923 K in rev-vdW-DF2, r²SCAN+rVV10, optB88-vdW and RPBE. As the precursor lands, a ligand already lets go of much of its hold on the metal, so its binding includes that, and its first barriers aren't those of the whole molecule. Whether a search finds such a form is partly chance, and can make similar precursors' binding differ by over 2 eV. The precursor's carbon has no sink in the model's main runs, so any that stays shuts the face, and limits the growth by assumption. A lack of deposition by the precursor alone, or a window's upper end, is therefore no sign that it's stable. In the other limit, if its carbon can also become graphite with no barrier, which may be too easy, the precursor alone first goes on depositing at 175 °C in rev-vdW-DF2. Only bare C atoms and chains become graphite, so any other fragments can jam the face, and delay that by over 100 K."}, {"member": "Al(CH3)3", "note": "None up to 923 K in rev-vdW-DF2, r²SCAN+rVV10, optB88-vdW and RPBE. As the precursor lands, a ligand already lets go of much of its hold on the metal, so its binding includes that, and its first barriers aren't those of the whole molecule. Whether a search finds such a form is partly chance, and can make similar precursors' binding differ by over 2 eV. The precursor's carbon has no sink in the model's main runs, so any that stays shuts the face, and limits the growth by assumption. A lack of deposition by the precursor alone, or a window's upper end, is therefore no sign that it's stable. In the other limit, if its carbon can also become graphite with no barrier, which may be too easy, the precursor alone first goes on depositing at 175 °C in rev-vdW-DF2. Only bare C atoms and chains become graphite, so any other fragments can jam the face, and delay that by over 100 K."}, {"member": "AlH3(N(CH3)3)", "note": "None up to 923 K in rev-vdW-DF2, r²SCAN+rVV10, optB88-vdW and RPBE. As the precursor lands, a ligand already lets go of much of its hold on the metal, so its binding includes that, and its first barriers aren't those of the whole molecule. Whether a search finds such a form is partly chance, and can make similar precursors' binding differ by over 2 eV. The precursor's carbon has no sink in the model's main runs, so any that stays shuts the face, and limits the growth by assumption. A lack of deposition by the precursor alone, or a window's upper end, is therefore no sign that it's stable. In the other limit, if its carbon can also become graphite with no barrier, which may be too easy, the precursor alone first goes on depositing at 175 °C in rev-vdW-DF2. Only bare C atoms and chains become graphite, so any other fragments can jam the face, and delay that by over 100 K."}, {"member": "B2H6", "note": "None up to 923 K in rev-vdW-DF2, r²SCAN+rVV10, optB88-vdW and RPBE. As the precursor lands, a ligand already lets go of much of its hold on the metal, so its binding includes that, and its first barriers aren't those of the whole molecule. Whether a search finds such a form is partly chance, and can make similar precursors' binding differ by over 2 eV. The precursor's carbon has no sink in the model's main runs, so any that stays shuts the face, and limits the growth by assumption. A lack of deposition by the precursor alone, or a window's upper end, is therefore no sign that it's stable. In the other limit, if its carbon can also become graphite with no barrier, which may be too easy, the precursor alone first goes on depositing at 175 °C in rev-vdW-DF2. Only bare C atoms and chains become graphite, so any other fragments can jam the face, and delay that by over 100 K."}, {"member": "CH3CH(CH3)OH", "note": "None up to 923 K in rev-vdW-DF2, r²SCAN+rVV10, optB88-vdW and RPBE. As the precursor lands, a ligand already lets go of much of its hold on the metal, so its binding includes that, and its first barriers aren't those of the whole molecule. Whether a search finds such a form is partly chance, and can make similar precursors' binding differ by over 2 eV. The precursor's carbon has no sink in the model's main runs, so any that stays shuts the face, and limits the growth by assumption. A lack of deposition by the precursor alone, or a window's upper end, is therefore no sign that it's stable. In the other limit, if its carbon can also become graphite with no barrier, which may be too easy, the precursor alone first goes on depositing at 175 °C in rev-vdW-DF2. Only bare C atoms and chains become graphite, so any other fragments can jam the face, and delay that by over 100 K."}, {"member": "CH3CH2I and then H2", "note": "None up to 923 K in rev-vdW-DF2, optB88-vdW and RPBE. The cycles already deposit from 448 K in rev-vdW-DF2 (solid C), 473 K in r²SCAN+rVV10 (solid C) and 448 K in optB88-vdW (solid C), and only the favouring of that solid keeps this from counting. How much of it would form wasn't calculated. As the precursor lands, a ligand already lets go of much of its hold on the metal, so its binding includes that, and its first barriers aren't those of the whole molecule. Whether a search finds such a form is partly chance, and can make similar precursors' binding differ by over 2 eV. The precursor's carbon has no sink in the model's main runs, so any that stays shuts the face, and limits the growth by assumption. A lack of deposition by the precursor alone, or a window's upper end, is therefore no sign that it's stable. In the other limit, if its carbon can also become graphite with no barrier, which may be too easy, the precursor alone first goes on depositing at 175 °C in rev-vdW-DF2. Only bare C atoms and chains become graphite, so any other fragments can jam the face, and delay that by over 100 K.", "r²SCAN+rVV10": 573.0}, {"member": "CH3CH2OH", "note": "None up to 923 K in rev-vdW-DF2, r²SCAN+rVV10, optB88-vdW and RPBE. As the precursor lands, a ligand already lets go of much of its hold on the metal, so its binding includes that, and its first barriers aren't those of the whole molecule. Whether a search finds such a form is partly chance, and can make similar precursors' binding differ by over 2 eV. The precursor's carbon has no sink in the model's main runs, so any that stays shuts the face, and limits the growth by assumption. A lack of deposition by the precursor alone, or a window's upper end, is therefore no sign that it's stable. In the other limit, if its carbon can also become graphite with no barrier, which may be too easy, the precursor alone first goes on depositing at 175 °C in rev-vdW-DF2. Only bare C atoms and chains become graphite, so any other fragments can jam the face, and delay that by over 100 K."}, {"member": "CH3OH", "note": "None up to 923 K in rev-vdW-DF2, r²SCAN+rVV10, optB88-vdW and RPBE. The cycles already deposit from 873 K in optB88-vdW (solid C), and only the favouring of that solid keeps this from counting. How much of it would form wasn't calculated. As the precursor lands, a ligand already lets go of much of its hold on the metal, so its binding includes that, and its first barriers aren't those of the whole molecule. Whether a search finds such a form is partly chance, and can make similar precursors' binding differ by over 2 eV. The precursor's carbon has no sink in the model's main runs, so any that stays shuts the face, and limits the growth by assumption. A lack of deposition by the precursor alone, or a window's upper end, is therefore no sign that it's stable. In the other limit, if its carbon can also become graphite with no barrier, which may be too easy, the precursor alone first goes on depositing at 175 °C in rev-vdW-DF2. Only bare C atoms and chains become graphite, so any other fragments can jam the face, and delay that by over 100 K."}, {"member": "H2", "note": "None up to 923 K in rev-vdW-DF2, optB88-vdW and RPBE. The cycles already deposit from 448 K in rev-vdW-DF2 (solid C), 498 K in r²SCAN+rVV10 (solid C) and 448 K in optB88-vdW (solid C), and only the favouring of that solid keeps this from counting. How much of it would form wasn't calculated. As the precursor lands, a ligand already lets go of much of its hold on the metal, so its binding includes that, and its first barriers aren't those of the whole molecule. Whether a search finds such a form is partly chance, and can make similar precursors' binding differ by over 2 eV. The precursor's carbon has no sink in the model's main runs, so any that stays shuts the face, and limits the growth by assumption. A lack of deposition by the precursor alone, or a window's upper end, is therefore no sign that it's stable. In the other limit, if its carbon can also become graphite with no barrier, which may be too easy, the precursor alone first goes on depositing at 175 °C in rev-vdW-DF2. Only bare C atoms and chains become graphite, so any other fragments can jam the face, and delay that by over 100 K.", "r²SCAN+rVV10": 573.0}, {"member": "H2O", "note": "None up to 923 K in RPBE. With shared crowding, none. The cycles already deposit from 498 K in rev-vdW-DF2 (solid C), 523 K in r²SCAN+rVV10 (solid C) and 473 K in optB88-vdW (solid C), and only the favouring of that solid keeps this from counting. How much of it would form wasn't calculated. At 350 °C rev-vdW-DF2 favours solid C after Ru(Me-amd)2(CO)2, by 0.99 eV an atom; and RuO2 after H2O, by 0.19 eV an atom. The model keeps such atoms on top, for another dose to remove, so a real film may be less pure, or that solid. As the precursor lands, a ligand already lets go of much of its hold on the metal, so its binding includes that, and its first barriers aren't those of the whole molecule. Whether a search finds such a form is partly chance, and can make similar precursors' binding differ by over 2 eV. The precursor's carbon has no sink in the model's main runs, so any that stays shuts the face, and limits the growth by assumption. A lack of deposition by the precursor alone, or a window's upper end, is therefore no sign that it's stable. In the other limit, if its carbon can also become graphite with no barrier, which may be too easy, the precursor alone first goes on depositing at 175 °C in rev-vdW-DF2. Only bare C atoms and chains become graphite, so any other fragments can jam the face, and delay that by over 100 K.", "rev-vdW-DF2": 548.0, "r²SCAN+rVV10": 573.0, "optB88-vdW": 573.0}, {"member": "HCHO", "note": "None up to 923 K in rev-vdW-DF2, r²SCAN+rVV10, optB88-vdW and RPBE. The cycles already deposit from 523 K in rev-vdW-DF2 (solid C), 523 K in r²SCAN+rVV10 (solid C) and 498 K in optB88-vdW (solid C), and only the favouring of that solid keeps this from counting. How much of it would form wasn't calculated. As the precursor lands, a ligand already lets go of much of its hold on the metal, so its binding includes that, and its first barriers aren't those of the whole molecule. Whether a search finds such a form is partly chance, and can make similar precursors' binding differ by over 2 eV. The precursor's carbon has no sink in the model's main runs, so any that stays shuts the face, and limits the growth by assumption. A lack of deposition by the precursor alone, or a window's upper end, is therefore no sign that it's stable. In the other limit, if its carbon can also become graphite with no barrier, which may be too easy, the precursor alone first goes on depositing at 175 °C in rev-vdW-DF2. Only bare C atoms and chains become graphite, so any other fragments can jam the face, and delay that by over 100 K."}, {"member": "HCOOH", "note": "None up to 923 K in RPBE. With shared crowding, none. The cycles already deposit from 498 K in rev-vdW-DF2 (solid C), 523 K in r²SCAN+rVV10 (solid C) and 498 K in optB88-vdW (solid C), and only the favouring of that solid keeps this from counting. How much of it would form wasn't calculated. At 400 °C rev-vdW-DF2 favours solid C after Ru(Me-amd)2(CO)2, by 0.97 eV an atom. The model keeps such atoms on top, for another dose to remove, so a real film may be less pure, or that solid. As the precursor lands, a ligand already lets go of much of its hold on the metal, so its binding includes that, and its first barriers aren't those of the whole molecule. Whether a search finds such a form is partly chance, and can make similar precursors' binding differ by over 2 eV. The precursor's carbon has no sink in the model's main runs, so any that stays shuts the face, and limits the growth by assumption. A lack of deposition by the precursor alone, or a window's upper end, is therefore no sign that it's stable. In the other limit, if its carbon can also become graphite with no barrier, which may be too easy, the precursor alone first goes on depositing at 175 °C in rev-vdW-DF2. Only bare C atoms and chains become graphite, so any other fragments can jam the face, and delay that by over 100 K.", "rev-vdW-DF2": 648.0, "r²SCAN+rVV10": 673.0, "optB88-vdW": 623.0}, {"member": "HI and then H2", "note": "None up to 923 K in rev-vdW-DF2, optB88-vdW and RPBE. With shared crowding, 823 K. The cycles already deposit from 448 K in rev-vdW-DF2 (solid C), 473 K in r²SCAN+rVV10 (solid C) and 448 K in optB88-vdW (solid C), and only the favouring of that solid keeps this from counting. How much of it would form wasn't calculated. As the precursor lands, a ligand already lets go of much of its hold on the metal, so its binding includes that, and its first barriers aren't those of the whole molecule. Whether a search finds such a form is partly chance, and can make similar precursors' binding differ by over 2 eV. The precursor's carbon has no sink in the model's main runs, so any that stays shuts the face, and limits the growth by assumption. A lack of deposition by the precursor alone, or a window's upper end, is therefore no sign that it's stable. In the other limit, if its carbon can also become graphite with no barrier, which may be too easy, the precursor alone first goes on depositing at 175 °C in rev-vdW-DF2. Only bare C atoms and chains become graphite, so any other fragments can jam the face, and delay that by over 100 K.", "r²SCAN+rVV10": 573.0}, {"member": "N2H4", "note": "With shared crowding, 673 K. The cycles already deposit from 423 K in rev-vdW-DF2 (solid C), 448 K in r²SCAN+rVV10 (solid C) and 448 K in optB88-vdW (solid C), and only the favouring of that solid keeps this from counting. How much of it would form wasn't calculated. At 300 °C rev-vdW-DF2 favours solid C after Ru(Me-amd)2(CO)2, by 0.99 eV an atom. The model keeps such atoms on top, for another dose to remove, so a real film may be less pure, or that solid. As the precursor lands, a ligand already lets go of much of its hold on the metal, so its binding includes that, and its first barriers aren't those of the whole molecule. Whether a search finds such a form is partly chance, and can make similar precursors' binding differ by over 2 eV. The precursor's carbon has no sink in the model's main runs, so any that stays shuts the face, and limits the growth by assumption. A lack of deposition by the precursor alone, or a window's upper end, is therefore no sign that it's stable. In the other limit, if its carbon can also become graphite with no barrier, which may be too easy, the precursor alone first goes on depositing at 175 °C in rev-vdW-DF2. Only bare C atoms and chains become graphite, so any other fragments can jam the face, and delay that by over 100 K.", "rev-vdW-DF2": 473.0, "r²SCAN+rVV10": 498.0, "optB88-vdW": 473.0, "RPBE": 598.0}, {"member": "N2O", "note": "None up to 923 K in RPBE. With shared crowding, none. The cycles already deposit from 473 K in rev-vdW-DF2 (solid C), 498 K in r²SCAN+rVV10 (solid C) and 448 K in optB88-vdW (solid C), and only the favouring of that solid keeps this from counting. How much of it would form wasn't calculated. At 350 °C rev-vdW-DF2 favours solid C after Ru(Me-amd)2(CO)2, by 0.99 eV an atom; and RuO2 after N2O, by 0.04 eV an atom. The model keeps such atoms on top, for another dose to remove, so a real film may be less pure, or that solid. As the precursor lands, a ligand already lets go of much of its hold on the metal, so its binding includes that, and its first barriers aren't those of the whole molecule. Whether a search finds such a form is partly chance, and can make similar precursors' binding differ by over 2 eV. The precursor's carbon has no sink in the model's main runs, so any that stays shuts the face, and limits the growth by assumption. A lack of deposition by the precursor alone, or a window's upper end, is therefore no sign that it's stable. In the other limit, if its carbon can also become graphite with no barrier, which may be too easy, the precursor alone first goes on depositing at 175 °C in rev-vdW-DF2. Only bare C atoms and chains become graphite, so any other fragments can jam the face, and delay that by over 100 K.", "rev-vdW-DF2": 573.0, "r²SCAN+rVV10": 598.0, "optB88-vdW": 573.0}, {"member": "NH3", "note": "None up to 923 K in RPBE. With shared crowding, 848 K. The cycles already deposit from 473 K in rev-vdW-DF2 (solid C), 498 K in r²SCAN+rVV10 (solid C) and 473 K in optB88-vdW (solid C), and only the favouring of that solid keeps this from counting. How much of it would form wasn't calculated. At 350 °C rev-vdW-DF2 favours solid C after Ru(Me-amd)2(CO)2, by 1.01 eV an atom. The model keeps such atoms on top, for another dose to remove, so a real film may be less pure, or that solid. As the precursor lands, a ligand already lets go of much of its hold on the metal, so its binding includes that, and its first barriers aren't those of the whole molecule. Whether a search finds such a form is partly chance, and can make similar precursors' binding differ by over 2 eV. The precursor's carbon has no sink in the model's main runs, so any that stays shuts the face, and limits the growth by assumption. A lack of deposition by the precursor alone, or a window's upper end, is therefore no sign that it's stable. In the other limit, if its carbon can also become graphite with no barrier, which may be too easy, the precursor alone first goes on depositing at 175 °C in rev-vdW-DF2. Only bare C atoms and chains become graphite, so any other fragments can jam the face, and delay that by over 100 K.", "rev-vdW-DF2": 573.0, "r²SCAN+rVV10": 623.0, "optB88-vdW": 598.0}, {"member": "NH3 and then H2", "note": "None up to 923 K in RPBE. With shared crowding, 848 K. The cycles already deposit from 448 K in rev-vdW-DF2 (solid C), 448 K in r²SCAN+rVV10 (solid C) and 448 K in optB88-vdW (solid C), and only the favouring of that solid keeps this from counting. How much of it would form wasn't calculated. At 350 °C rev-vdW-DF2 favours solid C after Ru(Me-amd)2(CO)2, by 1.01 eV an atom. The model keeps such atoms on top, for another dose to remove, so a real film may be less pure, or that solid. As the precursor lands, a ligand already lets go of much of its hold on the metal, so its binding includes that, and its first barriers aren't those of the whole molecule. Whether a search finds such a form is partly chance, and can make similar precursors' binding differ by over 2 eV. The precursor's carbon has no sink in the model's main runs, so any that stays shuts the face, and limits the growth by assumption. A lack of deposition by the precursor alone, or a window's upper end, is therefore no sign that it's stable. In the other limit, if its carbon can also become graphite with no barrier, which may be too easy, the precursor alone first goes on depositing at 175 °C in rev-vdW-DF2. Only bare C atoms and chains become graphite, so any other fragments can jam the face, and delay that by over 100 K.", "rev-vdW-DF2": 548.0, "r²SCAN+rVV10": 548.0, "optB88-vdW": 573.0}, {"member": "O2", "note": "None up to 923 K in RPBE. With shared crowding, none. The cycles already deposit from 473 K in rev-vdW-DF2 (solid RuO2), 448 K in r²SCAN+rVV10 (solid C) and 448 K in optB88-vdW (solid C), and only the favouring of that solid keeps this from counting. How much of it would form wasn't calculated. At 325 °C rev-vdW-DF2 favours solid C after Ru(Me-amd)2(CO)2, by 1.00 eV an atom; and RuO2 after O2, by 0.66 eV an atom. The model keeps such atoms on top, for another dose to remove, so a real film may be less pure, or that solid. As the precursor lands, a ligand already lets go of much of its hold on the metal, so its binding includes that, and its first barriers aren't those of the whole molecule. Whether a search finds such a form is partly chance, and can make similar precursors' binding differ by over 2 eV. The precursor's carbon has no sink in the model's main runs, so any that stays shuts the face, and limits the growth by assumption. A lack of deposition by the precursor alone, or a window's upper end, is therefore no sign that it's stable. In the other limit, if its carbon can also become graphite with no barrier, which may be too easy, the precursor alone first goes on depositing at 175 °C in rev-vdW-DF2. Only bare C atoms and chains become graphite, so any other fragments can jam the face, and delay that by over 100 K. RuO2 leaves as fast as its vapour pressure in the model allows at 500 °C in RPBE. That rate is an upper bound, and the pressure can be several powers of ten off, so any etching, onset or end of growth there is unsure. Up to 400 °C the film is etched as RuO4 in only some functionals (350 to 400 °C in RPBE), so that may be their error.", "rev-vdW-DF2": 498.0, "r²SCAN+rVV10": 523.0, "optB88-vdW": 498.0}, {"member": "O2 and then CH3OH", "note": "None up to 923 K in RPBE. With shared crowding, 598 K. The cycles already deposit from 423 K in rev-vdW-DF2 (solid C), 448 K in r²SCAN+rVV10 (solid C) and 423 K in optB88-vdW (solid C), and only the favouring of that solid keeps this from counting. How much of it would form wasn't calculated. At 300 °C rev-vdW-DF2 favours solid C after Ru(Me-amd)2(CO)2, by 1.02 eV an atom; and RuO2 after O2, by 0.68 eV an atom; and C after CH3OH, by 0.35 eV an atom. The model keeps such atoms on top, for another dose to remove, so a real film may be less pure, or that solid. As the precursor lands, a ligand already lets go of much of its hold on the metal, so its binding includes that, and its first barriers aren't those of the whole molecule. Whether a search finds such a form is partly chance, and can make similar precursors' binding differ by over 2 eV. The precursor's carbon has no sink in the model's main runs, so any that stays shuts the face, and limits the growth by assumption. A lack of deposition by the precursor alone, or a window's upper end, is therefore no sign that it's stable. In the other limit, if its carbon can also become graphite with no barrier, which may be too easy, the precursor alone first goes on depositing at 175 °C in rev-vdW-DF2. Only bare C atoms and chains become graphite, so any other fragments can jam the face, and delay that by over 100 K. RuO2 leaves as fast as its vapour pressure in the model allows at 500 °C in RPBE. That rate is an upper bound, and the pressure can be several powers of ten off, so any etching, onset or end of growth there is unsure. Up to 400 °C the film is etched as RuO4 in only some functionals (350 to 400 °C in RPBE), so that may be their error.", "rev-vdW-DF2": 448.0, "r²SCAN+rVV10": 498.0, "optB88-vdW": 498.0}, {"member": "O2 and then H2", "note": "None up to 923 K in RPBE. With shared crowding, 573 K. The cycles already deposit from 423 K in optB88-vdW (solid C), and only the favouring of that solid keeps this from counting. How much of it would form wasn't calculated. At 300 °C rev-vdW-DF2 favours solid C after Ru(Me-amd)2(CO)2, by 1.02 eV an atom; and RuO2 after O2, by 0.68 eV an atom. The model keeps such atoms on top, for another dose to remove, so a real film may be less pure, or that solid. As the precursor lands, a ligand already lets go of much of its hold on the metal, so its binding includes that, and its first barriers aren't those of the whole molecule. Whether a search finds such a form is partly chance, and can make similar precursors' binding differ by over 2 eV. The precursor's carbon has no sink in the model's main runs, so any that stays shuts the face, and limits the growth by assumption. A lack of deposition by the precursor alone, or a window's upper end, is therefore no sign that it's stable. In the other limit, if its carbon can also become graphite with no barrier, which may be too easy, the precursor alone first goes on depositing at 175 °C in rev-vdW-DF2. Only bare C atoms and chains become graphite, so any other fragments can jam the face, and delay that by over 100 K. RuO2 leaves as fast as its vapour pressure in the model allows at 500 °C in RPBE. That rate is an upper bound, and the pressure can be several powers of ten off, so any etching, onset or end of growth there is unsure. At 225 °C in r²SCAN+rVV10 the cycles don't settle, but swing, and their mean is given. Such swings need the model's uniform layer, and may not be real. Up to 400 °C the film is etched as RuO4 in only some functionals (350 to 400 °C in RPBE), so that may be their error.", "rev-vdW-DF2": 448.0, "r²SCAN+rVV10": 498.0, "optB88-vdW": 448.0}, {"member": "O2 and then NH3", "note": "None up to 923 K in RPBE. With shared crowding, 673 K. The cycles already deposit from 423 K in rev-vdW-DF2 (solid C), 448 K in r²SCAN+rVV10 (solid C) and 423 K in optB88-vdW (solid C), and only the favouring of that solid keeps this from counting. How much of it would form wasn't calculated. At 300 °C rev-vdW-DF2 favours solid C after Ru(Me-amd)2(CO)2, by 0.96 eV an atom; and RuO2 after O2, by 0.68 eV an atom; and RuO2 after NH3, by 0.41 eV an atom. The model keeps such atoms on top, for another dose to remove, so a real film may be less pure, or that solid. As the precursor lands, a ligand already lets go of much of its hold on the metal, so its binding includes that, and its first barriers aren't those of the whole molecule. Whether a search finds such a form is partly chance, and can make similar precursors' binding differ by over 2 eV. The precursor's carbon has no sink in the model's main runs, so any that stays shuts the face, and limits the growth by assumption. A lack of deposition by the precursor alone, or a window's upper end, is therefore no sign that it's stable. In the other limit, if its carbon can also become graphite with no barrier, which may be too easy, the precursor alone first goes on depositing at 175 °C in rev-vdW-DF2. Only bare C atoms and chains become graphite, so any other fragments can jam the face, and delay that by over 100 K. RuO2 leaves as fast as its vapour pressure in the model allows at 500 °C in RPBE. That rate is an upper bound, and the pressure can be several powers of ten off, so any etching, onset or end of growth there is unsure. Up to 400 °C the film is etched as RuO4 in only some functionals (325 to 400 °C in RPBE), so that may be their error.", "rev-vdW-DF2": 448.0, "r²SCAN+rVV10": 498.0, "optB88-vdW": 473.0}, {"member": "O3", "note": "None up to 923 K in RPBE. With shared crowding, none. The cycles already deposit from 473 K in rev-vdW-DF2 (solid RuO2), 448 K in r²SCAN+rVV10 (solid C) and 448 K in optB88-vdW (solid C), and only the favouring of that solid keeps this from counting. How much of it would form wasn't calculated. At 325 °C rev-vdW-DF2 favours solid C after Ru(Me-amd)2(CO)2, by 1.00 eV an atom; and RuO2 after O3, by 0.78 eV an atom. The model keeps such atoms on top, for another dose to remove, so a real film may be less pure, or that solid. As the precursor lands, a ligand already lets go of much of its hold on the metal, so its binding includes that, and its first barriers aren't those of the whole molecule. Whether a search finds such a form is partly chance, and can make similar precursors' binding differ by over 2 eV. The precursor's carbon has no sink in the model's main runs, so any that stays shuts the face, and limits the growth by assumption. A lack of deposition by the precursor alone, or a window's upper end, is therefore no sign that it's stable. In the other limit, if its carbon can also become graphite with no barrier, which may be too easy, the precursor alone first goes on depositing at 175 °C in rev-vdW-DF2. Only bare C atoms and chains become graphite, so any other fragments can jam the face, and delay that by over 100 K. Up to 400 °C the film is etched as RuO4 in only some functionals (350 to 400 °C in RPBE), so that may be their error.", "rev-vdW-DF2": 498.0, "r²SCAN+rVV10": 523.0, "optB88-vdW": 498.0}, {"member": "O3 and then H2", "note": "None up to 923 K in RPBE. With shared crowding, 573 K. The cycles already deposit from 423 K in optB88-vdW (solid C), and only the favouring of that solid keeps this from counting. How much of it would form wasn't calculated. At 300 °C rev-vdW-DF2 favours solid C after Ru(Me-amd)2(CO)2, by 1.02 eV an atom; and RuO2 after O3, by 0.80 eV an atom. The model keeps such atoms on top, for another dose to remove, so a real film may be less pure, or that solid. As the precursor lands, a ligand already lets go of much of its hold on the metal, so its binding includes that, and its first barriers aren't those of the whole molecule. Whether a search finds such a form is partly chance, and can make similar precursors' binding differ by over 2 eV. The precursor's carbon has no sink in the model's main runs, so any that stays shuts the face, and limits the growth by assumption. A lack of deposition by the precursor alone, or a window's upper end, is therefore no sign that it's stable. In the other limit, if its carbon can also become graphite with no barrier, which may be too easy, the precursor alone first goes on depositing at 175 °C in rev-vdW-DF2. Only bare C atoms and chains become graphite, so any other fragments can jam the face, and delay that by over 100 K. At 225 °C in r²SCAN+rVV10 the cycles don't settle, but swing, and their mean is given. Such swings need the model's uniform layer, and may not be real. Up to 400 °C the film is etched as RuO4 in only some functionals (350 to 400 °C in RPBE), so that may be their error.", "rev-vdW-DF2": 448.0, "r²SCAN+rVV10": 498.0, "optB88-vdW": 448.0}, {"member": "Si2H6", "note": "None up to 923 K in rev-vdW-DF2, r²SCAN+rVV10, optB88-vdW and RPBE. As the precursor lands, a ligand already lets go of much of its hold on the metal, so its binding includes that, and its first barriers aren't those of the whole molecule. Whether a search finds such a form is partly chance, and can make similar precursors' binding differ by over 2 eV. The precursor's carbon has no sink in the model's main runs, so any that stays shuts the face, and limits the growth by assumption. A lack of deposition by the precursor alone, or a window's upper end, is therefore no sign that it's stable. In the other limit, if its carbon can also become graphite with no barrier, which may be too easy, the precursor alone first goes on depositing at 175 °C in rev-vdW-DF2. Only bare C atoms and chains become graphite, so any other fragments can jam the face, and delay that by over 100 K."}, {"member": "SiH(CH3)3", "note": "None up to 923 K in rev-vdW-DF2, r²SCAN+rVV10, optB88-vdW and RPBE. As the precursor lands, a ligand already lets go of much of its hold on the metal, so its binding includes that, and its first barriers aren't those of the whole molecule. Whether a search finds such a form is partly chance, and can make similar precursors' binding differ by over 2 eV. The precursor's carbon has no sink in the model's main runs, so any that stays shuts the face, and limits the growth by assumption. A lack of deposition by the precursor alone, or a window's upper end, is therefore no sign that it's stable. In the other limit, if its carbon can also become graphite with no barrier, which may be too easy, the precursor alone first goes on depositing at 175 °C in rev-vdW-DF2. Only bare C atoms and chains become graphite, so any other fragments can jam the face, and delay that by over 100 K."}, {"member": "SiH4", "note": "None up to 923 K in rev-vdW-DF2, r²SCAN+rVV10, optB88-vdW and RPBE. As the precursor lands, a ligand already lets go of much of its hold on the metal, so its binding includes that, and its first barriers aren't those of the whole molecule. Whether a search finds such a form is partly chance, and can make similar precursors' binding differ by over 2 eV. The precursor's carbon has no sink in the model's main runs, so any that stays shuts the face, and limits the growth by assumption. A lack of deposition by the precursor alone, or a window's upper end, is therefore no sign that it's stable. In the other limit, if its carbon can also become graphite with no barrier, which may be too easy, the precursor alone first goes on depositing at 175 °C in rev-vdW-DF2. Only bare C atoms and chains become graphite, so any other fragments can jam the face, and delay that by over 100 K."}, {"member": "Zn(C2H5)2", "note": "None up to 923 K in rev-vdW-DF2, r²SCAN+rVV10, optB88-vdW and RPBE. As the precursor lands, a ligand already lets go of much of its hold on the metal, so its binding includes that, and its first barriers aren't those of the whole molecule. Whether a search finds such a form is partly chance, and can make similar precursors' binding differ by over 2 eV. The precursor's carbon has no sink in the model's main runs, so any that stays shuts the face, and limits the growth by assumption. A lack of deposition by the precursor alone, or a window's upper end, is therefore no sign that it's stable. In the other limit, if its carbon can also become graphite with no barrier, which may be too easy, the precursor alone first goes on depositing at 175 °C in rev-vdW-DF2. Only bare C atoms and chains become graphite, so any other fragments can jam the face, and delay that by over 100 K. In r²SCAN+rVV10 the equations couldn't be integrated at some temperatures up to 400 °C, which count as giving no growth. Zn leaves as fast as its vapour pressure in the model allows at 50 °C in rev-vdW-DF2; 200 to 275 and 325 to 650 °C in r²SCAN+rVV10; 50 °C in optB88-vdW. That rate is an upper bound, and the pressure can be several powers of ten off, so any etching, onset or end of growth there is unsure."}, {"member": "chd", "note": "None up to 923 K in rev-vdW-DF2, r²SCAN+rVV10, optB88-vdW and RPBE. In rev-vdW-DF2, r²SCAN+rVV10 and optB88-vdW it may lie at a temperature above 673 K whose equations couldn't be integrated. As the precursor lands, a ligand already lets go of much of its hold on the metal, so its binding includes that, and its first barriers aren't those of the whole molecule. Whether a search finds such a form is partly chance, and can make similar precursors' binding differ by over 2 eV. The precursor's carbon has no sink in the model's main runs, so any that stays shuts the face, and limits the growth by assumption. A lack of deposition by the precursor alone, or a window's upper end, is therefore no sign that it's stable. In the other limit, if its carbon can also become graphite with no barrier, which may be too easy, the precursor alone first goes on depositing at 175 °C in rev-vdW-DF2. Only bare C atoms and chains become graphite, so any other fragments can jam the face, and delay that by over 100 K."}], "agreement": {"margin": 25.0, "all methods but RPBE": {"on_each_member's_sign": {"agree": 12, "disagree": 0}, "on_each_pair's_order": {"agree": 36, "disagree": 0, "too_close_to_tell": 30}}, "all methods": {"on_each_member's_sign": {"agree": 12, "disagree": 0}, "on_each_pair's_order": {"agree": 36, "disagree": 0, "too_close_to_tell": 30}}, "rev-vdW-DF2 against r²SCAN+rVV10": {"on_each_member's_sign": {"agree": 12, "disagree": 0}, "on_each_pair's_order": {"agree": 37, "disagree": 0, "too_close_to_tell": 29}, "mean_difference": -33.3, "mean_absolute_difference_as_percent_of_the_mean_size": 6.1, "mean_absolute_difference_in_changes_between_members_as_percent_of_their_mean_size": 26.9}, "optB88-vdW against r²SCAN+rVV10": {"on_each_member's_sign": {"agree": 12, "disagree": 0}, "on_each_pair's_order": {"agree": 36, "disagree": 0, "too_close_to_tell": 30}, "mean_difference": -22.9, "mean_absolute_difference_as_percent_of_the_mean_size": 5.0, "mean_absolute_difference_in_changes_between_members_as_percent_of_their_mean_size": 38.0}}}, {"quantity": "the width of the film's window of self-limited growth up to 400 °C, in K (25 for each temperature in it)", "methods_and_checks": ["Our own mean-field simulations of thermal ALD on one face of the film, every 25 °C from 50 to 650 °C, with rate constants from plane-wave DFT: rev-vdW-DF2's structures and vibrations, and each functional's single points. Doses are 10 Pa of the precursor for 2 s and 100 Pa of each co-reactant for 10 s. optB88-vdW is close kin to rev-vdW-DF2, and RPBE has no dispersion, which can give a molecule a false barrier to landing. The model has only the film's own surface and buries free carbon only where a quantity says so, so it can miss the decomposition that ends a real window. It assumes that by-products never return, so that an uphill cycle can run, that a dose of Si or B limits itself, and that just one layer of a compound film can react in a cycle, and mixes freely. It also assumes that H and a co-reactant's own species don't crowd the precursor's, though in DFT's layers they do. Many windows rest on that, so a note gives rev-vdW-DF2's value with shared crowding where it differs. Each cycle has its own list of steps, whose choice can change a carbon-bearing precursor's growth hundreds of times, and decide whether there is any. A full layer can jam, since a step's products need their whole size in it, which can give a false lack of growth. Growth can be very sensitive to those sizes: making one residue 7% smaller cut one cycle's a hundredfold, and giving fragments that differ only in H their own sizes, in place of one, moved some onsets by over 200 K, in several functionals alike. Growth counts as the film's where it's near its composition, the precursor doesn't go on depositing with its residues, and no one foreign solid stays favoured, with over one atom a nm² of its foreign elements on the face, through all the doses (in unlimited growth, the precursor's) of the last cycle, or of most of the last ones where they swing. One usually is after some dose, so a real film may be impure. Growth doesn't count as self-limited where a longer dose of the precursor, or of a co-reactant with Al or Zn, was found to raise the deposit steeply, to several layers. All four functionals put every checked deposition from a halide, a carbonyl or RuO4 too far uphill, by about half of its enthalpy's mean size, so a lack of growth, or etching, may be false even where they agree. This model missed our pass mark against published processes (70% of each outcome right, and temperatures within 50 K, better than guessing their median and 75% in order). So did an earlier version, whose cases guided its changes. It ran at its own doses, on flat faces, and is fitted to no case, but wasn't built blind to any. Growth counted, self-limited or not, at any temperature that the paper tried, unless one foreign solid stayed favoured. The figures are rev-vdW-DF2's. Its new cases are too few for a pass. Of 6 processes that grew the metal, it grew it in 3, but all of those are just old cases with one more dose. In 6 that grew an oxide or a nitride, it grew no metal, but nothing else either. For 7 precursors, its temperatures of decomposition were a mean 219 K from the published ones (42% of the absolute temperature; +162 K with its sign), or 120 K (23%; +40 K) if their carbon can become graphite, against 85 K for guessing their median. Many of the published ones are only upper bounds, and one is disputed. On the old cases, which are no test of the changes, it grew the metal in 19 of the 24 that did (RPBE in 4, and rev-vdW-DF2 in 2 if every adsorbate crowds every other), and wrongly in 3 of the 11 that didn't. It was off by 78 K (16%; +58 K) in 18 lowest reported temperatures of growth, against 47 K for guessing, and by 267 K (50%; +255 K) in 8 of decomposition, or 126 K (24%; +37 K) with graphite, against 86 K. Temperatures outside 50 to 650 °C count as those ends, and without graphite 9 of the 15 precursors didn't decompose below 650 °C. Most of the processes that grew the metal burn the ligands of Ru, Rh or Ir, and none confirms the model's growth from a chloride, or of a silicide or an aluminide. The model also missed our pass mark on published processes for Co, Cu, Ni, Pt, W and four nitrides, with no silicide or aluminide among them. They were listed beforehand, but the model was then changed after runs on closely related cycles, and a few weren't calculated. In rev-vdW-DF2 it grew the metal in 13 of 15 that did (7 if every adsorbate crowds every other, and 4 in RPBE), though two of those were only a Cu precursor's own decomposition. The count stayed at 13 until more of nitrogen's steps were added, which made it 14, but that came after these results had been seen, so the gain is no test. It grew the metal in just 2 of 12 more that had been set aside as poorer tests. It grew a conducting nitride in 2 of 10 that did, and only from 450 °C. Of 28 that gave an oxide, another nitride or nothing, it wrongly grew the conductor in 11 (4 with that crowding), and nothing in 14. With O₂ or O₃ as the only co-reactant, all 12 processes of Co, Cu, Ni and W really gave oxides, but it gave the metal in 7. It was off by a mean 122 K (23% of the absolute temperature; +89 K with its sign) in 11 lowest reported temperatures of growth, most of all on the nitrides, against 79 K for guessing their median. In 11 temperatures of decomposition, many only bounds and none on Cu or Ni, it was off by 264 K (51%; +264 K), or 135 K (26%; +84 K) with graphite, against 66 K. Those figures count as 650 °C the 2 that didn't grow below that, and the 7 that didn't decompose (1 with graphite)."], "members": [{"member": "(CH3)2NNH2", "note": "With shared crowding, 25 K. As the precursor lands, a ligand already lets go of much of its hold on the metal, so its binding includes that, and its first barriers aren't those of the whole molecule. Whether a search finds such a form is partly chance, and can make similar precursors' binding differ by over 2 eV. The precursor's carbon has no sink in the model's main runs, so any that stays shuts the face, and limits the growth by assumption. A lack of deposition by the precursor alone, or a window's upper end, is therefore no sign that it's stable. In the other limit, if its carbon can also become graphite with no barrier, which may be too easy, the precursor alone first goes on depositing at 175 °C in rev-vdW-DF2. Only bare C atoms and chains become graphite, so any other fragments can jam the face, and delay that by over 100 K.", "rev-vdW-DF2": 0.0, "r²SCAN+rVV10": 0.0, "optB88-vdW": 0.0, "RPBE": 0.0}, {"member": "(CH3)3CNH2", "note": "As the precursor lands, a ligand already lets go of much of its hold on the metal, so its binding includes that, and its first barriers aren't those of the whole molecule. Whether a search finds such a form is partly chance, and can make similar precursors' binding differ by over 2 eV. The precursor's carbon has no sink in the model's main runs, so any that stays shuts the face, and limits the growth by assumption. A lack of deposition by the precursor alone, or a window's upper end, is therefore no sign that it's stable. In the other limit, if its carbon can also become graphite with no barrier, which may be too easy, the precursor alone first goes on depositing at 175 °C in rev-vdW-DF2. Only bare C atoms and chains become graphite, so any other fragments can jam the face, and delay that by over 100 K.", "rev-vdW-DF2": 0.0, "r²SCAN+rVV10": 0.0, "optB88-vdW": 0.0, "RPBE": 0.0}, {"member": "Al(CH3)3", "note": "As the precursor lands, a ligand already lets go of much of its hold on the metal, so its binding includes that, and its first barriers aren't those of the whole molecule. Whether a search finds such a form is partly chance, and can make similar precursors' binding differ by over 2 eV. The precursor's carbon has no sink in the model's main runs, so any that stays shuts the face, and limits the growth by assumption. A lack of deposition by the precursor alone, or a window's upper end, is therefore no sign that it's stable. In the other limit, if its carbon can also become graphite with no barrier, which may be too easy, the precursor alone first goes on depositing at 175 °C in rev-vdW-DF2. Only bare C atoms and chains become graphite, so any other fragments can jam the face, and delay that by over 100 K.", "rev-vdW-DF2": 0.0, "r²SCAN+rVV10": 0.0, "optB88-vdW": 0.0, "RPBE": 0.0}, {"member": "AlH3(N(CH3)3)", "note": "As the precursor lands, a ligand already lets go of much of its hold on the metal, so its binding includes that, and its first barriers aren't those of the whole molecule. Whether a search finds such a form is partly chance, and can make similar precursors' binding differ by over 2 eV. The precursor's carbon has no sink in the model's main runs, so any that stays shuts the face, and limits the growth by assumption. A lack of deposition by the precursor alone, or a window's upper end, is therefore no sign that it's stable. In the other limit, if its carbon can also become graphite with no barrier, which may be too easy, the precursor alone first goes on depositing at 175 °C in rev-vdW-DF2. Only bare C atoms and chains become graphite, so any other fragments can jam the face, and delay that by over 100 K.", "rev-vdW-DF2": 0.0, "r²SCAN+rVV10": 0.0, "optB88-vdW": 0.0, "RPBE": 0.0}, {"member": "B2H6", "note": "As the precursor lands, a ligand already lets go of much of its hold on the metal, so its binding includes that, and its first barriers aren't those of the whole molecule. Whether a search finds such a form is partly chance, and can make similar precursors' binding differ by over 2 eV. The precursor's carbon has no sink in the model's main runs, so any that stays shuts the face, and limits the growth by assumption. A lack of deposition by the precursor alone, or a window's upper end, is therefore no sign that it's stable. In the other limit, if its carbon can also become graphite with no barrier, which may be too easy, the precursor alone first goes on depositing at 175 °C in rev-vdW-DF2. Only bare C atoms and chains become graphite, so any other fragments can jam the face, and delay that by over 100 K.", "rev-vdW-DF2": 0.0, "r²SCAN+rVV10": 0.0, "optB88-vdW": 0.0, "RPBE": 0.0}, {"member": "CH3CH(CH3)OH", "note": "As the precursor lands, a ligand already lets go of much of its hold on the metal, so its binding includes that, and its first barriers aren't those of the whole molecule. Whether a search finds such a form is partly chance, and can make similar precursors' binding differ by over 2 eV. The precursor's carbon has no sink in the model's main runs, so any that stays shuts the face, and limits the growth by assumption. A lack of deposition by the precursor alone, or a window's upper end, is therefore no sign that it's stable. In the other limit, if its carbon can also become graphite with no barrier, which may be too easy, the precursor alone first goes on depositing at 175 °C in rev-vdW-DF2. Only bare C atoms and chains become graphite, so any other fragments can jam the face, and delay that by over 100 K.", "rev-vdW-DF2": 0.0, "r²SCAN+rVV10": 0.0, "optB88-vdW": 0.0, "RPBE": 0.0}, {"member": "CH3CH2I and then H2", "note": "As the precursor lands, a ligand already lets go of much of its hold on the metal, so its binding includes that, and its first barriers aren't those of the whole molecule. Whether a search finds such a form is partly chance, and can make similar precursors' binding differ by over 2 eV. The precursor's carbon has no sink in the model's main runs, so any that stays shuts the face, and limits the growth by assumption. A lack of deposition by the precursor alone, or a window's upper end, is therefore no sign that it's stable. In the other limit, if its carbon can also become graphite with no barrier, which may be too easy, the precursor alone first goes on depositing at 175 °C in rev-vdW-DF2. Only bare C atoms and chains become graphite, so any other fragments can jam the face, and delay that by over 100 K.", "rev-vdW-DF2": 0.0, "r²SCAN+rVV10": 125.0, "optB88-vdW": 0.0, "RPBE": 0.0}, {"member": "CH3CH2OH", "note": "As the precursor lands, a ligand already lets go of much of its hold on the metal, so its binding includes that, and its first barriers aren't those of the whole molecule. Whether a search finds such a form is partly chance, and can make similar precursors' binding differ by over 2 eV. The precursor's carbon has no sink in the model's main runs, so any that stays shuts the face, and limits the growth by assumption. A lack of deposition by the precursor alone, or a window's upper end, is therefore no sign that it's stable. In the other limit, if its carbon can also become graphite with no barrier, which may be too easy, the precursor alone first goes on depositing at 175 °C in rev-vdW-DF2. Only bare C atoms and chains become graphite, so any other fragments can jam the face, and delay that by over 100 K.", "rev-vdW-DF2": 0.0, "r²SCAN+rVV10": 0.0, "optB88-vdW": 0.0, "RPBE": 0.0}, {"member": "CH3OH", "note": "As the precursor lands, a ligand already lets go of much of its hold on the metal, so its binding includes that, and its first barriers aren't those of the whole molecule. Whether a search finds such a form is partly chance, and can make similar precursors' binding differ by over 2 eV. The precursor's carbon has no sink in the model's main runs, so any that stays shuts the face, and limits the growth by assumption. A lack of deposition by the precursor alone, or a window's upper end, is therefore no sign that it's stable. In the other limit, if its carbon can also become graphite with no barrier, which may be too easy, the precursor alone first goes on depositing at 175 °C in rev-vdW-DF2. Only bare C atoms and chains become graphite, so any other fragments can jam the face, and delay that by over 100 K.", "rev-vdW-DF2": 0.0, "r²SCAN+rVV10": 0.0, "optB88-vdW": 0.0, "RPBE": 0.0}, {"member": "H2", "note": "As the precursor lands, a ligand already lets go of much of its hold on the metal, so its binding includes that, and its first barriers aren't those of the whole molecule. Whether a search finds such a form is partly chance, and can make similar precursors' binding differ by over 2 eV. The precursor's carbon has no sink in the model's main runs, so any that stays shuts the face, and limits the growth by assumption. A lack of deposition by the precursor alone, or a window's upper end, is therefore no sign that it's stable. In the other limit, if its carbon can also become graphite with no barrier, which may be too easy, the precursor alone first goes on depositing at 175 °C in rev-vdW-DF2. Only bare C atoms and chains become graphite, so any other fragments can jam the face, and delay that by over 100 K.", "rev-vdW-DF2": 0.0, "r²SCAN+rVV10": 125.0, "optB88-vdW": 0.0, "RPBE": 0.0}, {"member": "H2O", "note": "With shared crowding, 0 K. The precursor's own deposition leaves 0 K of rev-vdW-DF2's window if its carbon can also become graphite with no barrier. At 350 °C rev-vdW-DF2 favours solid C after Ru(Me-amd)2(CO)2, by 0.99 eV an atom; and RuO2 after H2O, by 0.19 eV an atom. The model keeps such atoms on top, for another dose to remove, so a real film may be less pure, or that solid. As the precursor lands, a ligand already lets go of much of its hold on the metal, so its binding includes that, and its first barriers aren't those of the whole molecule. Whether a search finds such a form is partly chance, and can make similar precursors' binding differ by over 2 eV. The precursor's carbon has no sink in the model's main runs, so any that stays shuts the face, and limits the growth by assumption. A lack of deposition by the precursor alone, or a window's upper end, is therefore no sign that it's stable. In the other limit, if its carbon can also become graphite with no barrier, which may be too easy, the precursor alone first goes on depositing at 175 °C in rev-vdW-DF2. Only bare C atoms and chains become graphite, so any other fragments can jam the face, and delay that by over 100 K.", "rev-vdW-DF2": 150.0, "r²SCAN+rVV10": 125.0, "optB88-vdW": 125.0, "RPBE": 0.0}, {"member": "HCHO", "note": "As the precursor lands, a ligand already lets go of much of its hold on the metal, so its binding includes that, and its first barriers aren't those of the whole molecule. Whether a search finds such a form is partly chance, and can make similar precursors' binding differ by over 2 eV. The precursor's carbon has no sink in the model's main runs, so any that stays shuts the face, and limits the growth by assumption. A lack of deposition by the precursor alone, or a window's upper end, is therefore no sign that it's stable. In the other limit, if its carbon can also become graphite with no barrier, which may be too easy, the precursor alone first goes on depositing at 175 °C in rev-vdW-DF2. Only bare C atoms and chains become graphite, so any other fragments can jam the face, and delay that by over 100 K.", "rev-vdW-DF2": 0.0, "r²SCAN+rVV10": 0.0, "optB88-vdW": 0.0, "RPBE": 0.0}, {"member": "HCOOH", "note": "With shared crowding, 0 K. The precursor's own deposition leaves 0 K of rev-vdW-DF2's window if its carbon can also become graphite with no barrier. At 400 °C rev-vdW-DF2 favours solid C after Ru(Me-amd)2(CO)2, by 0.97 eV an atom. The model keeps such atoms on top, for another dose to remove, so a real film may be less pure, or that solid. As the precursor lands, a ligand already lets go of much of its hold on the metal, so its binding includes that, and its first barriers aren't those of the whole molecule. Whether a search finds such a form is partly chance, and can make similar precursors' binding differ by over 2 eV. The precursor's carbon has no sink in the model's main runs, so any that stays shuts the face, and limits the growth by assumption. A lack of deposition by the precursor alone, or a window's upper end, is therefore no sign that it's stable. In the other limit, if its carbon can also become graphite with no barrier, which may be too easy, the precursor alone first goes on depositing at 175 °C in rev-vdW-DF2. Only bare C atoms and chains become graphite, so any other fragments can jam the face, and delay that by over 100 K.", "rev-vdW-DF2": 50.0, "r²SCAN+rVV10": 25.0, "optB88-vdW": 75.0, "RPBE": 0.0}, {"member": "HI and then H2", "note": "As the precursor lands, a ligand already lets go of much of its hold on the metal, so its binding includes that, and its first barriers aren't those of the whole molecule. Whether a search finds such a form is partly chance, and can make similar precursors' binding differ by over 2 eV. The precursor's carbon has no sink in the model's main runs, so any that stays shuts the face, and limits the growth by assumption. A lack of deposition by the precursor alone, or a window's upper end, is therefore no sign that it's stable. In the other limit, if its carbon can also become graphite with no barrier, which may be too easy, the precursor alone first goes on depositing at 175 °C in rev-vdW-DF2. Only bare C atoms and chains become graphite, so any other fragments can jam the face, and delay that by over 100 K.", "rev-vdW-DF2": 0.0, "r²SCAN+rVV10": 125.0, "optB88-vdW": 0.0, "RPBE": 0.0}, {"member": "N2H4", "note": "With shared crowding, 25 K. The precursor's own deposition leaves 25 K of rev-vdW-DF2's window if its carbon can also become graphite with no barrier. At 300 °C rev-vdW-DF2 favours solid C after Ru(Me-amd)2(CO)2, by 0.99 eV an atom. The model keeps such atoms on top, for another dose to remove, so a real film may be less pure, or that solid. As the precursor lands, a ligand already lets go of much of its hold on the metal, so its binding includes that, and its first barriers aren't those of the whole molecule. Whether a search finds such a form is partly chance, and can make similar precursors' binding differ by over 2 eV. The precursor's carbon has no sink in the model's main runs, so any that stays shuts the face, and limits the growth by assumption. A lack of deposition by the precursor alone, or a window's upper end, is therefore no sign that it's stable. In the other limit, if its carbon can also become graphite with no barrier, which may be too easy, the precursor alone first goes on depositing at 175 °C in rev-vdW-DF2. Only bare C atoms and chains become graphite, so any other fragments can jam the face, and delay that by over 100 K.", "rev-vdW-DF2": 225.0, "r²SCAN+rVV10": 200.0, "optB88-vdW": 225.0, "RPBE": 25.0}, {"member": "N2O", "note": "With shared crowding, 0 K. The precursor's own deposition leaves 0 K of rev-vdW-DF2's window if its carbon can also become graphite with no barrier. At 350 °C rev-vdW-DF2 favours solid C after Ru(Me-amd)2(CO)2, by 0.99 eV an atom; and RuO2 after N2O, by 0.04 eV an atom. The model keeps such atoms on top, for another dose to remove, so a real film may be less pure, or that solid. As the precursor lands, a ligand already lets go of much of its hold on the metal, so its binding includes that, and its first barriers aren't those of the whole molecule. Whether a search finds such a form is partly chance, and can make similar precursors' binding differ by over 2 eV. The precursor's carbon has no sink in the model's main runs, so any that stays shuts the face, and limits the growth by assumption. A lack of deposition by the precursor alone, or a window's upper end, is therefore no sign that it's stable. In the other limit, if its carbon can also become graphite with no barrier, which may be too easy, the precursor alone first goes on depositing at 175 °C in rev-vdW-DF2. Only bare C atoms and chains become graphite, so any other fragments can jam the face, and delay that by over 100 K.", "rev-vdW-DF2": 125.0, "r²SCAN+rVV10": 100.0, "optB88-vdW": 125.0, "RPBE": 0.0}, {"member": "NH3", "note": "With shared crowding, 0 K. The precursor's own deposition leaves 0 K of rev-vdW-DF2's window if its carbon can also become graphite with no barrier. At 350 °C rev-vdW-DF2 favours solid C after Ru(Me-amd)2(CO)2, by 1.01 eV an atom. The model keeps such atoms on top, for another dose to remove, so a real film may be less pure, or that solid. As the precursor lands, a ligand already lets go of much of its hold on the metal, so its binding includes that, and its first barriers aren't those of the whole molecule. Whether a search finds such a form is partly chance, and can make similar precursors' binding differ by over 2 eV. The precursor's carbon has no sink in the model's main runs, so any that stays shuts the face, and limits the growth by assumption. A lack of deposition by the precursor alone, or a window's upper end, is therefore no sign that it's stable. In the other limit, if its carbon can also become graphite with no barrier, which may be too easy, the precursor alone first goes on depositing at 175 °C in rev-vdW-DF2. Only bare C atoms and chains become graphite, so any other fragments can jam the face, and delay that by over 100 K.", "rev-vdW-DF2": 125.0, "r²SCAN+rVV10": 75.0, "optB88-vdW": 100.0, "RPBE": 0.0}, {"member": "NH3 and then H2", "note": "With shared crowding, 0 K. The precursor's own deposition leaves 0 K of rev-vdW-DF2's window if its carbon can also become graphite with no barrier. At 350 °C rev-vdW-DF2 favours solid C after Ru(Me-amd)2(CO)2, by 1.01 eV an atom. The model keeps such atoms on top, for another dose to remove, so a real film may be less pure, or that solid. As the precursor lands, a ligand already lets go of much of its hold on the metal, so its binding includes that, and its first barriers aren't those of the whole molecule. Whether a search finds such a form is partly chance, and can make similar precursors' binding differ by over 2 eV. The precursor's carbon has no sink in the model's main runs, so any that stays shuts the face, and limits the growth by assumption. A lack of deposition by the precursor alone, or a window's upper end, is therefore no sign that it's stable. In the other limit, if its carbon can also become graphite with no barrier, which may be too easy, the precursor alone first goes on depositing at 175 °C in rev-vdW-DF2. Only bare C atoms and chains become graphite, so any other fragments can jam the face, and delay that by over 100 K.", "rev-vdW-DF2": 150.0, "r²SCAN+rVV10": 150.0, "optB88-vdW": 125.0, "RPBE": 0.0}, {"member": "O2", "note": "With shared crowding, 0 K. The precursor's own deposition leaves 0 K of rev-vdW-DF2's window if its carbon can also become graphite with no barrier. At 325 °C rev-vdW-DF2 favours solid C after Ru(Me-amd)2(CO)2, by 1.00 eV an atom; and RuO2 after O2, by 0.66 eV an atom. The model keeps such atoms on top, for another dose to remove, so a real film may be less pure, or that solid. As the precursor lands, a ligand already lets go of much of its hold on the metal, so its binding includes that, and its first barriers aren't those of the whole molecule. Whether a search finds such a form is partly chance, and can make similar precursors' binding differ by over 2 eV. The precursor's carbon has no sink in the model's main runs, so any that stays shuts the face, and limits the growth by assumption. A lack of deposition by the precursor alone, or a window's upper end, is therefore no sign that it's stable. In the other limit, if its carbon can also become graphite with no barrier, which may be too easy, the precursor alone first goes on depositing at 175 °C in rev-vdW-DF2. Only bare C atoms and chains become graphite, so any other fragments can jam the face, and delay that by over 100 K. RuO2 leaves as fast as its vapour pressure in the model allows at 500 °C in RPBE. That rate is an upper bound, and the pressure can be several powers of ten off, so any etching, onset or end of growth there is unsure. Up to 400 °C the film is etched as RuO4 in only some functionals (350 to 400 °C in RPBE), so that may be their error.", "rev-vdW-DF2": 200.0, "r²SCAN+rVV10": 175.0, "optB88-vdW": 200.0, "RPBE": 0.0}, {"member": "O2 and then CH3OH", "note": "With shared crowding, 75 K. The precursor's own deposition leaves 0 K of rev-vdW-DF2's window if its carbon can also become graphite with no barrier. At 300 °C rev-vdW-DF2 favours solid C after Ru(Me-amd)2(CO)2, by 1.02 eV an atom; and RuO2 after O2, by 0.68 eV an atom; and C after CH3OH, by 0.35 eV an atom. The model keeps such atoms on top, for another dose to remove, so a real film may be less pure, or that solid. As the precursor lands, a ligand already lets go of much of its hold on the metal, so its binding includes that, and its first barriers aren't those of the whole molecule. Whether a search finds such a form is partly chance, and can make similar precursors' binding differ by over 2 eV. The precursor's carbon has no sink in the model's main runs, so any that stays shuts the face, and limits the growth by assumption. A lack of deposition by the precursor alone, or a window's upper end, is therefore no sign that it's stable. In the other limit, if its carbon can also become graphite with no barrier, which may be too easy, the precursor alone first goes on depositing at 175 °C in rev-vdW-DF2. Only bare C atoms and chains become graphite, so any other fragments can jam the face, and delay that by over 100 K. RuO2 leaves as fast as its vapour pressure in the model allows at 500 °C in RPBE. That rate is an upper bound, and the pressure can be several powers of ten off, so any etching, onset or end of growth there is unsure. Up to 400 °C the film is etched as RuO4 in only some functionals (350 to 400 °C in RPBE), so that may be their error.", "rev-vdW-DF2": 225.0, "r²SCAN+rVV10": 200.0, "optB88-vdW": 200.0, "RPBE": 0.0}, {"member": "O2 and then H2", "note": "With shared crowding, 125 K. The precursor's own deposition leaves 0 K of rev-vdW-DF2's window if its carbon can also become graphite with no barrier. At 300 °C rev-vdW-DF2 favours solid C after Ru(Me-amd)2(CO)2, by 1.02 eV an atom; and RuO2 after O2, by 0.68 eV an atom. The model keeps such atoms on top, for another dose to remove, so a real film may be less pure, or that solid. As the precursor lands, a ligand already lets go of much of its hold on the metal, so its binding includes that, and its first barriers aren't those of the whole molecule. Whether a search finds such a form is partly chance, and can make similar precursors' binding differ by over 2 eV. The precursor's carbon has no sink in the model's main runs, so any that stays shuts the face, and limits the growth by assumption. A lack of deposition by the precursor alone, or a window's upper end, is therefore no sign that it's stable. In the other limit, if its carbon can also become graphite with no barrier, which may be too easy, the precursor alone first goes on depositing at 175 °C in rev-vdW-DF2. Only bare C atoms and chains become graphite, so any other fragments can jam the face, and delay that by over 100 K. RuO2 leaves as fast as its vapour pressure in the model allows at 500 °C in RPBE. That rate is an upper bound, and the pressure can be several powers of ten off, so any etching, onset or end of growth there is unsure. At 225 °C in r²SCAN+rVV10 the cycles don't settle, but swing, and their mean is given. Such swings need the model's uniform layer, and may not be real. Up to 400 °C the film is etched as RuO4 in only some functionals (350 to 400 °C in RPBE), so that may be their error.", "rev-vdW-DF2": 250.0, "r²SCAN+rVV10": 200.0, "optB88-vdW": 250.0, "RPBE": 0.0}, {"member": "O2 and then NH3", "note": "With shared crowding, 25 K. The precursor's own deposition leaves 50 K of rev-vdW-DF2's window if its carbon can also become graphite with no barrier. At 300 °C rev-vdW-DF2 favours solid C after Ru(Me-amd)2(CO)2, by 0.96 eV an atom; and RuO2 after O2, by 0.68 eV an atom; and RuO2 after NH3, by 0.41 eV an atom. The model keeps such atoms on top, for another dose to remove, so a real film may be less pure, or that solid. As the precursor lands, a ligand already lets go of much of its hold on the metal, so its binding includes that, and its first barriers aren't those of the whole molecule. Whether a search finds such a form is partly chance, and can make similar precursors' binding differ by over 2 eV. The precursor's carbon has no sink in the model's main runs, so any that stays shuts the face, and limits the growth by assumption. A lack of deposition by the precursor alone, or a window's upper end, is therefore no sign that it's stable. In the other limit, if its carbon can also become graphite with no barrier, which may be too easy, the precursor alone first goes on depositing at 175 °C in rev-vdW-DF2. Only bare C atoms and chains become graphite, so any other fragments can jam the face, and delay that by over 100 K. RuO2 leaves as fast as its vapour pressure in the model allows at 500 °C in RPBE. That rate is an upper bound, and the pressure can be several powers of ten off, so any etching, onset or end of growth there is unsure. Up to 400 °C the film is etched as RuO4 in only some functionals (325 to 400 °C in RPBE), so that may be their error.", "rev-vdW-DF2": 250.0, "r²SCAN+rVV10": 200.0, "optB88-vdW": 225.0, "RPBE": 0.0}, {"member": "O3", "note": "With shared crowding, 0 K. The precursor's own deposition leaves 0 K of rev-vdW-DF2's window if its carbon can also become graphite with no barrier. At 325 °C rev-vdW-DF2 favours solid C after Ru(Me-amd)2(CO)2, by 1.00 eV an atom; and RuO2 after O3, by 0.78 eV an atom. The model keeps such atoms on top, for another dose to remove, so a real film may be less pure, or that solid. As the precursor lands, a ligand already lets go of much of its hold on the metal, so its binding includes that, and its first barriers aren't those of the whole molecule. Whether a search finds such a form is partly chance, and can make similar precursors' binding differ by over 2 eV. The precursor's carbon has no sink in the model's main runs, so any that stays shuts the face, and limits the growth by assumption. A lack of deposition by the precursor alone, or a window's upper end, is therefore no sign that it's stable. In the other limit, if its carbon can also become graphite with no barrier, which may be too easy, the precursor alone first goes on depositing at 175 °C in rev-vdW-DF2. Only bare C atoms and chains become graphite, so any other fragments can jam the face, and delay that by over 100 K. Up to 400 °C the film is etched as RuO4 in only some functionals (350 to 400 °C in RPBE), so that may be their error.", "rev-vdW-DF2": 200.0, "r²SCAN+rVV10": 175.0, "optB88-vdW": 200.0, "RPBE": 0.0}, {"member": "O3 and then H2", "note": "With shared crowding, 100 K. The precursor's own deposition leaves 0 K of rev-vdW-DF2's window if its carbon can also become graphite with no barrier. At 300 °C rev-vdW-DF2 favours solid C after Ru(Me-amd)2(CO)2, by 1.02 eV an atom; and RuO2 after O3, by 0.80 eV an atom. The model keeps such atoms on top, for another dose to remove, so a real film may be less pure, or that solid. As the precursor lands, a ligand already lets go of much of its hold on the metal, so its binding includes that, and its first barriers aren't those of the whole molecule. Whether a search finds such a form is partly chance, and can make similar precursors' binding differ by over 2 eV. The precursor's carbon has no sink in the model's main runs, so any that stays shuts the face, and limits the growth by assumption. A lack of deposition by the precursor alone, or a window's upper end, is therefore no sign that it's stable. In the other limit, if its carbon can also become graphite with no barrier, which may be too easy, the precursor alone first goes on depositing at 175 °C in rev-vdW-DF2. Only bare C atoms and chains become graphite, so any other fragments can jam the face, and delay that by over 100 K. At 225 °C in r²SCAN+rVV10 the cycles don't settle, but swing, and their mean is given. Such swings need the model's uniform layer, and may not be real. Up to 400 °C the film is etched as RuO4 in only some functionals (350 to 400 °C in RPBE), so that may be their error.", "rev-vdW-DF2": 250.0, "r²SCAN+rVV10": 200.0, "optB88-vdW": 250.0, "RPBE": 0.0}, {"member": "Si2H6", "note": "As the precursor lands, a ligand already lets go of much of its hold on the metal, so its binding includes that, and its first barriers aren't those of the whole molecule. Whether a search finds such a form is partly chance, and can make similar precursors' binding differ by over 2 eV. The precursor's carbon has no sink in the model's main runs, so any that stays shuts the face, and limits the growth by assumption. A lack of deposition by the precursor alone, or a window's upper end, is therefore no sign that it's stable. In the other limit, if its carbon can also become graphite with no barrier, which may be too easy, the precursor alone first goes on depositing at 175 °C in rev-vdW-DF2. Only bare C atoms and chains become graphite, so any other fragments can jam the face, and delay that by over 100 K.", "rev-vdW-DF2": 0.0, "r²SCAN+rVV10": 0.0, "optB88-vdW": 0.0, "RPBE": 0.0}, {"member": "SiH(CH3)3", "note": "As the precursor lands, a ligand already lets go of much of its hold on the metal, so its binding includes that, and its first barriers aren't those of the whole molecule. Whether a search finds such a form is partly chance, and can make similar precursors' binding differ by over 2 eV. The precursor's carbon has no sink in the model's main runs, so any that stays shuts the face, and limits the growth by assumption. A lack of deposition by the precursor alone, or a window's upper end, is therefore no sign that it's stable. In the other limit, if its carbon can also become graphite with no barrier, which may be too easy, the precursor alone first goes on depositing at 175 °C in rev-vdW-DF2. Only bare C atoms and chains become graphite, so any other fragments can jam the face, and delay that by over 100 K.", "rev-vdW-DF2": 0.0, "r²SCAN+rVV10": 0.0, "optB88-vdW": 0.0, "RPBE": 0.0}, {"member": "SiH4", "note": "As the precursor lands, a ligand already lets go of much of its hold on the metal, so its binding includes that, and its first barriers aren't those of the whole molecule. Whether a search finds such a form is partly chance, and can make similar precursors' binding differ by over 2 eV. The precursor's carbon has no sink in the model's main runs, so any that stays shuts the face, and limits the growth by assumption. A lack of deposition by the precursor alone, or a window's upper end, is therefore no sign that it's stable. In the other limit, if its carbon can also become graphite with no barrier, which may be too easy, the precursor alone first goes on depositing at 175 °C in rev-vdW-DF2. Only bare C atoms and chains become graphite, so any other fragments can jam the face, and delay that by over 100 K.", "rev-vdW-DF2": 0.0, "r²SCAN+rVV10": 0.0, "optB88-vdW": 0.0, "RPBE": 0.0}, {"member": "Zn(C2H5)2", "note": "As the precursor lands, a ligand already lets go of much of its hold on the metal, so its binding includes that, and its first barriers aren't those of the whole molecule. Whether a search finds such a form is partly chance, and can make similar precursors' binding differ by over 2 eV. The precursor's carbon has no sink in the model's main runs, so any that stays shuts the face, and limits the growth by assumption. A lack of deposition by the precursor alone, or a window's upper end, is therefore no sign that it's stable. In the other limit, if its carbon can also become graphite with no barrier, which may be too easy, the precursor alone first goes on depositing at 175 °C in rev-vdW-DF2. Only bare C atoms and chains become graphite, so any other fragments can jam the face, and delay that by over 100 K. In r²SCAN+rVV10 the equations couldn't be integrated at some temperatures up to 400 °C, which count as giving no growth. Zn leaves as fast as its vapour pressure in the model allows at 50 °C in rev-vdW-DF2; 200 to 275 and 325 to 650 °C in r²SCAN+rVV10; 50 °C in optB88-vdW. That rate is an upper bound, and the pressure can be several powers of ten off, so any etching, onset or end of growth there is unsure.", "rev-vdW-DF2": 0.0, "r²SCAN+rVV10": 0.0, "optB88-vdW": 0.0, "RPBE": 0.0}, {"member": "chd", "note": "As the precursor lands, a ligand already lets go of much of its hold on the metal, so its binding includes that, and its first barriers aren't those of the whole molecule. Whether a search finds such a form is partly chance, and can make similar precursors' binding differ by over 2 eV. The precursor's carbon has no sink in the model's main runs, so any that stays shuts the face, and limits the growth by assumption. A lack of deposition by the precursor alone, or a window's upper end, is therefore no sign that it's stable. In the other limit, if its carbon can also become graphite with no barrier, which may be too easy, the precursor alone first goes on depositing at 175 °C in rev-vdW-DF2. Only bare C atoms and chains become graphite, so any other fragments can jam the face, and delay that by over 100 K.", "rev-vdW-DF2": 0.0, "r²SCAN+rVV10": 0.0, "optB88-vdW": 0.0, "RPBE": 0.0}], "agreement": {"margin": 25.0, "all methods but RPBE": {"on_each_member's_sign": {"agree": 11, "disagree": 0, "too_close_to_tell": 18}, "on_each_pair's_order": {"agree": 211, "disagree": 6, "too_close_to_tell": 189}}, "all methods": {"on_each_member's_sign": {"agree": 0, "disagree": 0, "too_close_to_tell": 29}, "on_each_pair's_order": {"agree": 0, "disagree": 6, "too_close_to_tell": 400}}, "r²SCAN+rVV10 against rev-vdW-DF2": {"on_each_member's_sign": {"agree": 11, "disagree": 0, "too_close_to_tell": 18}, "on_each_pair's_order": {"agree": 212, "disagree": 6, "too_close_to_tell": 188}, "mean_difference": 0.0, "mean_absolute_difference_as_percent_of_the_mean_size": 34.1, "mean_absolute_difference_in_changes_between_members_as_percent_of_their_mean_size": 40.8}, "optB88-vdW against rev-vdW-DF2": {"on_each_member's_sign": {"agree": 12, "disagree": 0, "too_close_to_tell": 17}, "on_each_pair's_order": {"agree": 246, "disagree": 0, "too_close_to_tell": 160}, "mean_difference": -3.45, "mean_absolute_difference_as_percent_of_the_mean_size": 6.8, "mean_absolute_difference_in_changes_between_members_as_percent_of_their_mean_size": 8.8}, "RPBE against rev-vdW-DF2": {"on_each_member's_sign": {"agree": 0, "disagree": 0, "too_close_to_tell": 29}, "on_each_pair's_order": {"agree": 0, "disagree": 0, "too_close_to_tell": 406}, "mean_difference": -75.0, "mean_absolute_difference_as_percent_of_the_mean_size": 98.9, "mean_absolute_difference_in_changes_between_members_as_percent_of_their_mean_size": 98.8}}}]}